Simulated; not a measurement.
{"title": "Ordered monolayers of R–NH₂ (R = phenyl) on bare Ni(111)", "method": "Plane-wave PAW DFT in VASP 6.6.1, at 0 K with no vibrations. rev-vdW-DF2 relaxed the structures, and r²SCAN+rVV10, optB88-vdW and BEEF-vdW are single points on those. The three vdW-DFs use VASP's recommended PAW datasets at 500 eV, and r²SCAN+rVV10 harder ones at 600 eV. The single points have real-space projectors, a dipole correction and on a metal a finer mesh of k-points than the relaxations. Smearing is Gaussian, of 0.15 eV on a metal and otherwise 0.03, and energies are extrapolated to none. At each density, rigid molecules with extended chains were packed from random starts, the learned potential PET-MAD-S with D3 relaxed and varied the best of those, and DFT relaxed the lowest few. The free molecule is the lowest of up to four conformers, with its chain extended. Further searches started with a ring lying flat on the face, and at each density also with an upright molecule beside it. That one was free to leave the face. The face is a ferromagnet, with collinear spins.", "known_errors": "This kind of calculation missed our marks against measured monolayers, each of which was compared at its measured density, or else at the one with the lowest energy per molecule. For 33 layers the change of work function was off by 0.5 to 0.6 eV (69 to 87%, by the functional), mostly too negative, which is about as poor as guessing one value. Only 8 of those were measured from a clean face, and there rev-vdW-DF2 was off by 0.4 eV (56%). The tilts of 22 were off by 23° (109%), mostly too large. The thicknesses of 13 were off by 18%, and the densities of 18 by 19%, both mostly too small. The energies are unchecked. A second, harder search of 55 random layers found a packing over 0.1 eV lower for 3 of them, by up to 0.3 eV (16%). It moved their changes of work function, which depend strongly on the packing, by about 0.14 eV (12%) on average, and by up to 1.6 eV. Finer k-points moved 16 layers' energies by at most 0.02 eV (0.3% on average). The layer is a perfect crystal with at most three molecules in its cell, on a flat face. So small a cell can space the heads unevenly, which overstates a layer's crowding. A real layer has disordered chains, domains and pinholes, and may rebuild the face, as thiolates do on Cu, Ag and Au by binding adatoms. The search started from the stated form of the head, with acidic protons free to move, so another form may be lower. No barrier to forming the layer, or to its falling apart, was calculated. The energies leave out the entropy that a gas loses on binding, and any solvent, so they don't by themselves say which density forms. ", "face": {"name": "bare Ni(111)", "made": "The slab was cut from the bulk crystal, with 4 atomic layers. The lowest 2 are held at the bulk's places. It keeps the lattice constants of r²SCAN+rVV10, and was relaxed again in each layer's own cell."}, "molecule": {"formula": "C₆H₇N", "smiles": "Nc1ccccc1", "R": "phenyl"}, "equation": "R–NH₂ → RNH₂*", "notation": "* marks what is on the face, and a negative energy is downhill from the clean face and the gas. A tilt is from the face's normal, and the thickness runs from the clean face's highest atom to each molecule's highest, both other than H, and is averaged over the cell's molecules. The change of work function is that of the vacuum level over the face, against that under the slab. The change of moment is the whole cell's spin less the clean slab's, and is uncertain by about 0.2 μB, a third of a thiolate's.", "layers": [{"molecules_per_nm²": 4.81, "area_per_molecule_Å²": 20.8, "molecules_in_the_cell": 2, "k_points": "7×7, and 5×5 in r²SCAN+rVV10", "energy_of_the_equation_per_molecule_eV": {"rev-vdW-DF2": -1.01, "r²SCAN+rVV10": -1.11, "optB88-vdW": -0.99, "BEEF-vdW": -0.22}, "energy_per_area_in_rev-vdW-DF2_eV_per_nm²": -4.9, "change_of_work_function_eV": {"rev-vdW-DF2": -3.0, "r²SCAN+rVV10": -2.86, "optB88-vdW": -2.96, "BEEF-vdW": -2.86}, "change_of_moment_per_molecule_μB": {"rev-vdW-DF2": -1.0, "r²SCAN+rVV10": -0.8, "optB88-vdW": -1.0, "BEEF-vdW": -1.0}, "work_function_of_the_clean_slab_eV": {"rev-vdW-DF2": 5.37, "r²SCAN+rVV10": 5.01, "optB88-vdW": 5.38, "BEEF-vdW": 5.28}, "tilt_of_each_tail_degrees": [90, 84], "thickness_Å": 4.1, "each_molecule's_bonds_to_the_face_Å": ["C–Ni 2.01, C–Ni 2.02, C–Ni 2.04, C–Ni 2.05, C–Ni 2.10, N–Ni 2.10, C–Ni 2.15", "none"], "packings_relaxed_with_the_potential": 80, "DFT's_other_packings_above_it_eV_per_molecule": [0.15, 0.19, 0.2], "doubts": ["Some of these results are doubtful; see the notes after them."], "notes_on_the_results": {"doubts": ["Not every molecule has a bond to the face, going by distances.", "A ring has leant over, and binds the metal through its own carbons, so its values are unlike an upright layer's, which in BEEF-vdW is often the lower."]}}, {"molecules_per_nm²": 3.85, "area_per_molecule_Å²": 26.0, "molecules_in_the_cell": 2, "k_points": "5×7, and 4×5 in r²SCAN+rVV10", "energy_of_the_equation_per_molecule_eV": {"rev-vdW-DF2": -1.33, "r²SCAN+rVV10": -1.41, "optB88-vdW": -1.29, "BEEF-vdW": -0.48}, "energy_per_area_in_rev-vdW-DF2_eV_per_nm²": -5.1, "change_of_work_function_eV": {"rev-vdW-DF2": -2.28, "r²SCAN+rVV10": -2.17, "optB88-vdW": -2.25, "BEEF-vdW": -2.13}, "change_of_moment_per_molecule_μB": {"rev-vdW-DF2": -1.0, "r²SCAN+rVV10": -1.1, "optB88-vdW": -1.0, "BEEF-vdW": -1.0}, "work_function_of_the_clean_slab_eV": {"rev-vdW-DF2": 5.36, "r²SCAN+rVV10": 5.01, "optB88-vdW": 5.38, "BEEF-vdW": 5.27}, "tilt_of_each_tail_degrees": [89, 47], "thickness_Å": 4.4, "each_molecule's_bonds_to_the_face_Å": ["C–Ni 2.01, N–Ni 2.02, C–Ni 2.04, C–Ni 2.05, C–Ni 2.06, C–Ni 2.06, C–Ni 2.11", "none"], "packings_relaxed_with_the_potential": 78, "DFT's_other_packings_above_it_eV_per_molecule": [0.22], "doubts": ["Some of these results are doubtful; see the notes after them."], "notes_on_the_results": {"doubts": ["Not every molecule has a bond to the face, going by distances.", "A ring has leant over, and binds the metal through its own carbons, so its values are unlike an upright layer's, which in BEEF-vdW is often the lower."]}}, {"molecules_per_nm²": 3.21, "area_per_molecule_Å²": 31.2, "molecules_in_the_cell": 2, "k_points": "5×6, and 4×4 in r²SCAN+rVV10", "energy_of_the_equation_per_molecule_eV": {"rev-vdW-DF2": -1.47, "r²SCAN+rVV10": -1.55, "optB88-vdW": -1.44, "BEEF-vdW": -0.62}, "energy_per_area_in_rev-vdW-DF2_eV_per_nm²": -4.7, "change_of_work_function_eV": {"rev-vdW-DF2": -1.97, "r²SCAN+rVV10": -1.89, "optB88-vdW": -1.95, "BEEF-vdW": -1.83}, "change_of_moment_per_molecule_μB": {"rev-vdW-DF2": -1.0, "r²SCAN+rVV10": -1.1, "optB88-vdW": -1.0, "BEEF-vdW": -0.9}, "work_function_of_the_clean_slab_eV": {"rev-vdW-DF2": 5.37, "r²SCAN+rVV10": 5.03, "optB88-vdW": 5.38, "BEEF-vdW": 5.28}, "tilt_of_each_tail_degrees": [88, 73], "thickness_Å": 3.8, "each_molecule's_bonds_to_the_face_Å": ["C–Ni 2.02, N–Ni 2.03, C–Ni 2.04, C–Ni 2.05, C–Ni 2.06, C–Ni 2.08, C–Ni 2.12", "none"], "packings_relaxed_with_the_potential": 56, "doubts": ["Some of these results are doubtful; see the notes after them."], "notes_on_the_results": {"doubts": ["Not every molecule has a bond to the face, going by distances.", "A ring has leant over, and binds the metal through its own carbons, so its values are unlike an upright layer's, which in BEEF-vdW is often the lower."]}}], "between_the_densities": {"molecules_per_nm²_with_the_lowest_energy_per_molecule": {"rev-vdW-DF2": 3.21, "r²SCAN+rVV10": 3.21, "optB88-vdW": 3.21, "BEEF-vdW": 3.21}, "one_density_is_within_0.05_eV_of_the_lowest_in_every_method": true, "energy_of_each_added_molecule_eV": {"from 3.21 to 3.85 per nm²": {"rev-vdW-DF2": -0.6, "r²SCAN+rVV10": -0.7, "optB88-vdW": -0.5, "BEEF-vdW": 0.2}, "from 3.85 to 4.81 per nm²": {"rev-vdW-DF2": 0.2, "r²SCAN+rVV10": 0.1, "optB88-vdW": 0.2, "BEEF-vdW": 0.8}}, "note": "An added molecule's energy is a small difference between two layers, which magnifies their errors several times."}, "structure_of_one_layer": {"molecules_per_nm²": 3.85, "cell_Å": [[-7.351, -4.244, 0.0], [1.225, -6.366, 0.0], [0.0, 0.0, 30.0]], "atoms_Å": ["Ni 0.00 -2.83 1.00 held", "Ni -6.13 -7.78 3.00 held", "Ni -4.91 -8.49 5.03", "Ni -4.88 -2.84 6.98", "Ni -1.23 -0.71 1.00 held", "Ni 0.00 -1.41 3.00 held", "Ni -6.13 -6.38 5.05", "Ni -4.84 -7.09 7.09", "Ni -6.13 -4.95 1.00 held", "Ni -4.90 -5.66 3.00 held", "Ni -3.69 -6.36 5.03", "Ni -2.40 -7.10 6.96", "Ni -6.13 -9.20 1.00 held", "Ni -6.13 -3.54 3.00 held", "Ni -4.90 -4.27 5.05", "Ni -3.62 -4.95 7.14", "Ni -3.68 -4.95 1.00 held", "Ni -2.45 -5.66 3.00 held", "Ni -1.21 -6.37 4.99", "Ni -1.24 -0.69 7.00", "Ni -4.90 -2.83 1.00 held", "Ni -3.68 -3.54 3.00 held", "Ni -2.46 -4.26 5.02", "Ni -1.22 -4.98 6.98", "Ni -4.90 -7.07 1.00 held", "Ni -3.68 -7.78 3.00 held", "Ni -3.69 -2.13 4.98", "Ni -2.49 -2.83 6.97", "Ni -2.45 -2.83 1.00 held", "Ni -1.23 -3.54 3.00 held", "Ni 0.01 -4.23 5.04", "Ni -6.12 -9.16 7.16", "Ni -2.45 -7.07 1.00 held", "Ni -2.45 -1.41 3.00 held", "Ni -1.22 -2.12 5.01", "Ni -0.10 -2.83 7.12", "Ni -1.23 -4.95 1.00 held", "Ni 0.00 -5.66 3.00 held", "Ni -7.34 -4.23 5.05", "Ni -6.16 -4.96 7.09", "N -3.83 -5.31 9.12", "C -4.96 -6.18 8.99", "C -4.84 -7.60 9.07", "C -6.03 -8.44 9.08", "C -7.32 -7.77 9.06", "C -7.42 -6.35 9.05", "C -6.24 -5.51 9.02", "H -4.09 -4.43 9.57", "H -3.01 -5.73 9.61", "H -3.89 -8.03 9.42", "H -5.98 -9.38 9.63", "H -8.21 -8.33 9.36", "H -8.35 -5.90 9.40", "H -6.27 -4.57 9.59", "N -2.64 -0.04 10.44", "C -2.79 -1.06 11.39", "C -3.00 -2.39 11.00", "C -3.20 -3.38 11.97", "C -3.19 -3.06 13.33", "C -2.97 -1.74 13.71", "C -2.77 -0.74 12.76", "H -2.09 0.76 10.76", "H -2.37 -0.32 9.48", "H -2.99 -2.63 9.93", "H -3.36 -4.42 11.67", "H -3.34 -3.84 14.08", "H -2.95 -1.47 14.77", "H -2.60 0.29 13.07"]}, "run_times": ["rev-vdW-DF2 relaxation of a molecule in VASP, with the learned potential PET-MAD-S choosing the steps (14 atoms): 173 s on 32 vCPUs (AMD EPYC).", "single points of a molecule in VASP, in rev-vdW-DF2, optB88-vdW, BEEF-vdW (14 atoms): 214 s on 32 vCPUs (AMD EPYC).", "single points of a molecule in VASP, in r²SCAN+rVV10 (14 atoms): 139 s on 32 vCPUs (AMD EPYC).", "search over packings with the learned potential PET-MAD-S and D3, 7 runs (60 to 76 atoms): 345 to 668 s each on 32 vCPUs (AMD EPYC, Intel Xeon).", "rev-vdW-DF2 relaxation in VASP, with the learned potential PET-MAD-S choosing the steps, 10 runs (60 to 76 atoms): 2,435 to 23,571 s each on 32 vCPUs (AMD EPYC, Intel Xeon).", "rev-vdW-DF2 relaxation in VASP, with the learned potential PET-MAD-S choosing the steps, 16 runs (24 to 48 atoms): 978 to 12,559 s each on 16 vCPUs (AMD EPYC, Intel Xeon).", "single points in VASP, in rev-vdW-DF2, optB88-vdW, BEEF-vdW, with spin, 10 runs (32 to 76 atoms): 4,904 to 9,207 s each on 32 vCPUs (AMD EPYC, Intel Xeon).", "single points in VASP, in r²SCAN+rVV10, with spin, 6 runs (32 to 76 atoms): 9,498 to 12,427 s each on 32 vCPUs (AMD EPYC, Intel Xeon).", "search over packings with the learned potential PET-MAD-S and D3, 2 runs (38 atoms): 182 to 236 s each on 16 vCPUs (AMD EPYC)."]}